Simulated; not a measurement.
{"formula": "Mg2Rh2In", "space_group": "Immm", "property": "plasma frequency and Fermi velocity", "method": {"name": "r²SCAN", "program": "The DFT code and BoltzTraP2 26.3.1", "known_error": "In our tests on 28 metals, its plasma frequencies missed the measured ones by 13% in the median and were mostly too high, most of all in the magnets Fe and FeSn, at 1.7 and 2.6 times the measured."}, "notes": ["BoltzTraP2 interpolated the bands from 356 irreducible k-points. The sums over the Fermi surface are at 300 K, without spin–orbit coupling. The plasma frequency is Drude's, unscreened. All electrons are taken to have one mean free path λ, which isn't calculated. Correlations that make electrons heavier are left out."], "caution": "The crystal's structure or ground state is in some doubt; see the notes after the results.", "structure": {"cell": {"a": 4.147, "b": 5.826, "c": 7.354}, "sites": [["Mg", "4i", 0, 0, 0.3012], ["Rh", "4g", 0, 0.279, 0], ["In", "2b", 0, 0.5, 0.5]], "relaxed_in": "r²SCAN", "starting_structure": "a guess, made by putting other elements into a known structure and scaling its cell"}, "values": {"plasma_frequency_eV": 4.49, "rms_fermi_velocity_1e5_m_per_s": 6.75, "resistivity_times_mean_free_path_1e-16_ohm_m2": 17.4, "lowest_plasma_frequency_eV": 3.84, "highest_plasma_frequency_eV": 5.39, "resistivity_times_mean_free_path_along_best_axis_1e-16_ohm_m2": 12.9, "resistivity_times_mean_free_path_along_worst_axis_1e-16_ohm_m2": 21.9}, "ground_state": {"method": "r²SCAN", "program": "dft", "energy_above_hull_meV_per_atom": 114, "magnetic_order": "none"}, "notes_on_the_results": {"notes": ["The plasma frequency is 5.39 eV along a, 4.09 along c and 3.84 along b, with a root mean square of 4.49. On their own k-mesh, these sums have 0.30 states per eV and atom at the Fermi level.", "The resistivity times λ is 12.9 × 10⁻¹⁶ Ω m² along a, 20.4 along c and 21.9 along b, with a harmonic mean of 17.4.", "The remaining notes are on the crystal's structure and ground state.", "The crystal's relaxation moved far from the starting structure."]}, "run_times": {"this_property": ["r²SCAN single point with band energies, 3 runs (5 atoms, 576 k-points): from 13 s (bands at 136 k-points) to 18 s (bands at 320 k-points) on 4 vCPUs (AMD EPYC), summing to 47 s.", "BoltzTraP2, band interpolation and Boltzmann transport, 2 runs (5 atoms, 4 bands): 11 s (136 irreducible k-points) and 11 s (356 irreducible k-points) on 4 vCPUs (AMD EPYC).", "Together these used 4.6 vCPU-minutes."]}}